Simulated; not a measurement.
{"material": "amorphous Al₄₅Si₃₉Sc₁₆ oxide", "family": "silicate, aluminate and oxynitride glasses", "design": {"Al": 45, "Mg": 0, "Sr": 0, "La": 0, "Y": 0, "Sc": 16, "Ta": 0, "Ti": 0, "nitrogen": 0}, "nominal_atomic_percent": {"Al": 16.7, "Si": 14.47, "Sc": 5.94, "O": 62.89}, "method": "One small cell of this glass, which a learned potential quenched from the melt. r²SCAN in the DFT code relaxed the atoms without spin, in a cell whose volume the potential had set, and HSE06 was run on the result. A gap lies between a cell's highest filled and lowest empty levels at Γ, so tail and defect states count. The formation energy is from the elements' crystals and O₂ and N₂ molecules, with no correction. The quench is many orders of magnitude faster than any real melt's, and the glass has no hydrogen or pores, so a deposited film may be denser or lighter. This composition may crystallise or unmix when it is really melted.", "check_against_measurements": "None of these values has been checked against measurements.", "atoms_in_the_cell": {"Al": 13, "O": 49, "Sc": 5, "Si": 11}, "shows_crystalline_order": false, "formation_energy_ev_per_atom": -3.133, "r2scan_gap_ev": 4.429, "hse06_gap_ev": 5.697, "relaxation": {"converged": true, "steps": 6, "energy_change_ev": -0.095, "largest_force_left_ev_per_angstrom": 0.06}, "structure_from_the_learned_potential": {"cubic_cell_side_angstrom": 10.039, "positions_angstrom": {"Al": [[0.136, 3.511, 4.586], [1.994, 4.941, 6.066], [2.769, 2.419, 4.784], [5.991, 3.678, 8.924], [1.293, 8.668, 1.418], [8.394, 4.243, 6.891], [4.553, 5.539, 4.305], [7.149, 5.354, 1.505], [7.796, 7.177, 8.066], [4.556, 5.469, 1.075], [4.934, 3.848, 6.444], [2.761, 4.059, 8.802], [0.654, 2.878, 7.675]], "O": [[2.011, 4.031, 4.432], [1.159, 5.235, 1.379], [3.943, 6.862, 0.237], [7.459, 4.225, 2.75], [6.586, 1.993, 3.955], [9.88, 5.587, 3.659], [7.053, 9.104, 4.532], [1.031, 1.877, 4.964], [8.805, 2.733, 7.868], [3.442, 8.043, 7.978], [0.941, 3.749, 9.202], [8.357, 3.609, 5.102], [4.004, 5.005, 2.734], [1.452, 7.657, 2.859], [9.36, 7.929, 4.289], [4.594, 9.877, 3.397], [8.644, 5.6, 8.08], [2.585, 9.832, 1.566], [1.91, 9.538, 5.556], [4.429, 3.671, 8.204], [4.586, 7.281, 4.344], [4.813, 1.191, 1.153], [6.059, 7.454, 8.056], [0.192, 4.27, 6.329], [9.74, 9.371, 1.194], [2.284, 3.465, 7.106], [6.058, 6.615, 1.984], [3.809, 5.225, 5.917], [4.312, 2.315, 5.624], [8.607, 0.336, 8.983], [8.826, 5.363, 1.027], [8.315, 7.954, 6.64], [4.817, 9.25, 6.389], [6.636, 1.962, 9.36], [3.406, 4.143, 0.448], [2.226, 5.81, 8.39], [6.936, 1.024, 6.903], [9.29, 0.125, 5.572], [5.869, 4.445, 4.82], [1.445, 7.669, 9.924], [5.188, 9.813, 9.003], [0.111, 3.318, 2.742], [0.855, 1.151, 7.426], [1.577, 6.642, 5.348], [7.047, 9.752, 0.873], [8.441, 7.799, 9.579], [6.621, 4.022, 7.286], [6.061, 4.701, 0.289], [3.093, 1.991, 3.037]], "Sc": [[0.227, 5.687, 9.504], [5.821, 8.271, 3.144], [5.799, 0.743, 5.274], [3.21, 8.1, 5.675], [2.43, 3.837, 2.17]], "Si": [[0.607, 7.018, 4.046], [0.767, 0.553, 5.951], [3.717, 0.652, 2.281], [8.527, 9.281, 0.173], [7.831, 1.445, 8.134], [8.466, 8.792, 5.308], [2.801, 7.129, 9.201], [7.038, 3.502, 4.103], [9.855, 4.825, 2.196], [5.016, 8.646, 7.885], [5.897, 0.625, 0.127]]}}, "structure_relaxed_by_dft": {"cubic_cell_side_angstrom": 10.039, "positions_angstrom": {"Al": [[0.127, 3.49, 4.573], [1.998, 4.937, 6.024], [2.765, 2.411, 4.774], [5.992, 3.684, 8.919], [1.288, 8.701, 1.424], [8.399, 4.232, 6.876], [4.548, 5.542, 4.301], [7.152, 5.351, 1.508], [7.777, 7.168, 8.091], [4.557, 5.482, 1.079], [4.921, 3.843, 6.444], [2.774, 4.062, 8.787], [0.668, 2.866, 7.65]], "O": [[2.009, 4.018, 4.418], [1.167, 5.219, 1.382], [3.951, 6.873, 0.243], [7.439, 4.2, 2.738], [6.575, 1.983, 3.978], [9.892, 5.608, 3.656], [7.052, 9.104, 4.551], [1.031, 1.864, 4.966], [8.817, 2.709, 7.827], [3.428, 8.038, 7.997], [0.942, 3.736, 9.18], [8.343, 3.611, 5.09], [3.992, 5.017, 2.728], [1.432, 7.678, 2.855], [9.362, 7.948, 4.324], [4.621, 9.881, 3.4], [8.659, 5.592, 8.08], [2.614, 9.841, 1.56], [1.912, 9.524, 5.527], [4.431, 3.68, 8.205], [4.567, 7.285, 4.354], [4.827, 1.203, 1.145], [6.038, 7.425, 8.096], [0.19, 4.256, 6.312], [9.738, 9.408, 1.173], [2.29, 3.49, 7.099], [6.064, 6.607, 2.031], [3.809, 5.238, 5.915], [4.298, 2.307, 5.622], [8.587, 0.299, 8.91], [8.839, 5.391, 1.05], [8.28, 7.97, 6.673], [4.818, 9.208, 6.401], [6.637, 1.966, 9.323], [3.408, 4.144, 0.446], [2.21, 5.809, 8.457], [6.914, 1.046, 6.86], [9.291, 0.123, 5.631], [5.854, 4.433, 4.811], [1.445, 7.69, 9.949], [5.195, 9.803, 9.005], [0.098, 3.331, 2.749], [0.92, 1.144, 7.428], [1.586, 6.642, 5.346], [7.065, 9.787, 0.85], [8.414, 7.801, 9.597], [6.625, 4.028, 7.281], [6.066, 4.724, 0.275], [3.107, 1.982, 3.032]], "Sc": [[0.253, 5.634, 9.501], [5.829, 8.254, 3.19], [5.766, 0.742, 5.251], [3.21, 8.109, 5.703], [2.445, 3.832, 2.15]], "Si": [[0.606, 7.035, 4.055], [0.775, 0.547, 5.955], [3.747, 0.655, 2.285], [8.531, 9.299, 0.146], [7.821, 1.438, 8.086], [8.454, 8.801, 5.344], [2.792, 7.139, 9.233], [7.022, 3.49, 4.1], [9.865, 4.835, 2.209], [5.011, 8.626, 7.905], [5.91, 0.638, 0.112]]}}, "run_times": ["a learned potential's quench at 7 K/ps in LAMMPS, 4 melts to a run, 4 runs (399 to 404 atoms): 2,796 to 4,871 s each on 4 vCPUs (AMD EPYC).", "a learned potential's quench of 6 small cells in LAMMPS (78 atoms): 263 s on 4 vCPUs (Intel Xeon).", "r²SCAN relaxation, 6 runs (78 to 81 atoms): 25 to 61 s each on 16 vCPUs (AMD EPYC, Intel Xeon).", "r²SCAN single point, 6 runs (78 to 81 atoms): 5 to 10 s each on 16 vCPUs (AMD EPYC, Intel Xeon).", "HSE06 single point, 6 runs (78 to 81 atoms): 9 to 21 s each on 16 vCPUs (AMD EPYC, Intel Xeon)."]}